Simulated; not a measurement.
{"reaction": "MoF6 + SiH2Cl2 → Mo(SiHCl2)F5 + HF", "what": "Silylation in the gas: the SiHCl2 of SiH2Cl2 takes the place of F on Mo, and that leaves with its H.", "about": "One reaction of two uncharged molecules in the gas. The first is a precursor for atomic layer or chemical vapour deposition, a fragment of one or the product of its earlier exchanges, and the other a co-reactant, etchant, by-product or radical that it may meet. Such reactions run where doses overlap, and are only analogues of those on a surface. The reaction was listed by rule, so the same pair may react faster in another way, and its molecules may never have been made. Each is taken as a monomer, though some, such as BH3 and many of Al's, dimerise. Formulas show which atoms are joined, and no multiple bonds.", "method": {"program": "PySCF 2.15.1, in Gaussian basis sets with density fitting. Elements beyond Kr have scalar-relativistic core potentials, and lighter ones no relativity.", "search": "The learned potential OrbMol-v2 searched each molecule's shapes, conformers and spins. It sought the path from random guesses with the bonds half made, and by drawing the free molecules together, and followed each saddle down on both sides. Isomers of one complex are taken to interconvert freely.", "structures": "The lowest few forms of each molecule and the lowest path's saddles were relaxed in ωB97X-D3(BJ), in def2-TZVP with def2-SVP on C and H. So were that path's intermediates, and the reactants' complex and the deepest one where the potential binds them by over 34 kJ/mol, in one whole spin. That functional also gave the harmonic vibrations (by finite differences), the dipoles, the Mayer bond orders and the Hirshfeld charges, whose free atoms are spherical, spin-restricted Hartree–Fock ones."}, "no_result": "No minimum was found in which Mo(SiHCl2)F5 stays as it's written. In ωB97X-D3(BJ) the lowest of its 2 starts relaxed to a form in which a new Si–F bond has formed and a ligand has left the Mo. So no path was sought.", "run_times": ["search over shapes, conformers and spins, with the learned potential OrbMol-v2, 4 runs (2 to 10 atoms): 12 to 49 s each on 4 vCPUs (AMD EPYC, Intel Xeon).", "ωB97X-D3(BJ) relaxations and vibrations, and single points in four functionals, in PySCF (7 atoms): 222 s on 8 vCPUs (Intel Xeon).", "ωB97X-D3(BJ) relaxations and vibrations, and single points in four functionals, in PySCF, 2 runs (2 to 5 atoms): 10 to 66 s each on 4 vCPUs (AMD EPYC).", "ωB97X-D3(BJ) relaxations and vibrations, and single points in four functionals, in PySCF (10 atoms): 564 s on 16 vCPUs (AMD EPYC)."]}